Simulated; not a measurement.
{"material": "Pnma GeS(001) on Pm-3m BaSnO₃(110)", "family": "junctions of semiconductors and insulators", "design": {"substrate": "BaSnO3", "film": "GeS", "fit": 1}, "method": "One abrupt interface between two stoichiometric slabs in vacuum, at 0 K, with the film strained to the substrate. Indices are on the axes of each space group's standard setting. Each crystal was relaxed beforehand in r²SCAN+rVV10 in VASP. The learned potential PET-MAD ranked its faces and endings, and with D3 chose the arrangement, and but for magnetic metals and some other magnets set the film's thinning and inner displacements and each slab's far face, which DFT holds as they are. r²SCAN+rVV10 in our DFT code (PAW, 480 eV, dipole correction) relaxed up to 6 Å on each side of the interface, and the same atoms of each slab alone, for up to three pairs of endings. The values are those of the pair with the highest work of separation less the cost of its two cuts, which is the potential's less what the bare slabs gain in DFT. Band edges are those of the unstrained bulk crystals in HSE06, plus any spin–orbit shift from r²SCAN in VASP, lined up by the atoms' potentials in each slab's middle, and followed to the interface along any field there.", "check_against_measurements": {"summary": "The valence offsets were compared with published measurements on 103 pairs, whatever face was measured, and the conduction offsets on 40, many of them derived from measured gaps. They were 0.91 and 0.93 eV off (root mean square). Half of the valence offsets were within 0.38 eV, but 19 missed by over 1 eV, and the worst by 3.9 eV. Sorted afterwards, those with a face that is said to be made neutral by a partly filled plane, or with a warning of a field, did no better than predicting no change, and those with a gap of over 6 eV were about 1.2 eV off. The work and the dipole are unchecked. About a fifth of the library was added after this comparison: most of its magnets, ordered alloys and semimetals, every crystal of over 24 atoms, and those with Pr, Nd or a noble gas.", "properties": {"valence offset": {"bar": "missed, with a mean error in a change of 0.92 eV, against a bar of 0.35 and 1.76 for predicting no change", "least_change_taken_as_resolved": "0.95 eV"}, "conduction offset": {"bar": "missed, with a mean error in a change of 0.70 eV, against a bar of 0.35 and 1.42 for predicting no change", "least_change_taken_as_resolved": "0.95 eV"}}}, "warnings": ["Nothing tests how far the two crystals would react in time, or whether this interface could be grown. Other faces, endings or oxygen contents can give very different values."], "caution": "Some of these results are doubtful; see the notes after them.", "substrate": {"formula": "BaSnO3", "space_group": "Pm-3m", "lattice_lengths_A": [4.123, 4.123, 4.123], "face": "(110)", "cells_in_the_ending": 1, "outer_planes_before_relaxing": "O, BaSnO at 1.5 Å, O₂ at 2.9 Å (the cut goes through a plane of O₂, and leaves it partly filled, with O)", "on_the_relaxed_bare_face": "each element's outermost atom lies at a depth of 0.0 Å for O, 1.0 Å for Ba and 1.2 Å for Sn", "hse06_gap_eV": 2.58, "r2scan_rvv10_gap_without_spin_orbit_coupling_eV": 1.63, "spin_orbit_coupling_included": true, "bare_ionisation_energy_eV": 7.59, "bare_electron_affinity_eV": 5.0}, "film": {"formula": "GeS", "space_group": "Pnma", "lattice_lengths_A": [10.519, 3.602, 4.409], "face": "(001)", "cells_in_the_ending": 1, "outer_planes_before_relaxing": "Ge, S₂ at 1.6 Å, Ge at 2.2 Å", "on_the_relaxed_bare_face": "each element's outermost atom lies at a depth of 0.0 Å for Ge and 1.3 Å for S", "note": "The lattice lengths are the unstrained crystal's, and the bare levels the strained film's.", "hse06_gap_eV": 1.69, "r2scan_rvv10_gap_without_spin_orbit_coupling_eV": 1.3, "spin_orbit_coupling_included": true, "bare_ionisation_energy_eV": 5.14, "bare_electron_affinity_eV": 3.46}, "fit": "2 cells of GeS(001) on 3 of BaSnO₃(110), with [010] along [1-11], in 72.1 Å² and 185 atoms; the film is strained by −0.9% and −4.0% in the plane and +1.9% along its normal", "values": {"valence_offset_eV": 1.95, "conduction_offset_eV": 1.06, "work_of_separation_J_per_m2": 0.68, "shortest_distance_across_A": 1.83, "interface_dipole_eV": -0.49, "alignment": "staggered (type II), with the lower conduction edge in BaSnO₃ and the higher valence edge in GeS"}, "standard_errors": {}, "definitions": {"valence_offset_eV": "The film's valence edge less the substrate's.", "conduction_offset_eV": "The film's conduction edge less the substrate's.", "work_of_separation_J_per_m2": "The energy to part the interface into two relaxed slabs, with the film still strained.", "shortest_distance_across_A": "The shortest distance between an atom of the substrate and one of the film.", "interface_dipole_eV": "How far joining raises the film's levels against the substrate's, from where a common vacuum level puts them."}, "search": ["the learned potential PET-MAD, with D3's dispersion, relaxed 32 placings, and has a work of separation of 0.81 J/m² for this one", "BaSnO₃ ends, before relaxing and in one cell of its face, in O, BaSnO at 1.5 Å, O₂ at 2.9 Å (the cut goes through a plane of O₂, and leaves it partly filled, with O)", "GeS ends, before relaxing and in one cell of its face, in Ge, S₂ at 1.6 Å, Ge at 2.2 Å"], "other_endings": [], "bonding": "shortest distance across 1.83 Å (Ge–O, the film's atom first); contacts within 1.17 times their covalent radii and 0.7 Å of both atoms' shortest: Ge–O 4.2 per nm² at 1.83–2.05 Å, S–Ba 1.4 per nm² at 3.44 Å", "structure": {"cell_A": [[4.123, 5.831, 0.0], [-8.247, 5.831, 0.0], [0.0, 0.0, 57.6]], "symbols": "O Ba Sn O O O Ba Sn O O O Ba Sn O O O Ba Sn O O O Ba Sn O O O Ba Sn O O O Ba Sn O O O Ba Sn O O O Ba Sn O O O Ba Sn O O O Ba Sn O O O Ba Sn O O O Ba Sn O O O Ba Sn O O O Ba Sn O O O Ba Sn O O O Ba Sn O O O Ba Sn O O O Ba Sn O O O Ba Sn O O O Ba Sn O O Ge S S Ge Ge S S Ge Ge S S Ge Ge S S Ge Ge S S Ge Ge S S Ge Ge S S Ge Ge S S Ge Ge S S Ge Ge S S Ge Ge S S Ge Ge S S Ge Ge S S Ge Ge S S Ge Ge S S Ge Ge S S Ge Ge S S Ge Ge S S Ge Ge S S Ge Ge S S Ge", "substrate_atoms": 105, "positions_from_the_learned_potential_A": [[-6.18, 4.47, 6.94], [-4.12, 5.68, 7.95], [-2.06, 8.81, 8.19], [-4.12, 8.45, 8.09], [-2.06, 7.14, 9.38], [-2.07, 10.06, 9.76], [-4.13, 8.72, 11.07], [-2.06, 5.83, 11.02], [-4.12, 5.85, 11.02], [-2.06, 10.2, 12.49], [-2.06, 7.29, 12.49], [-4.12, 5.83, 13.95], [-2.06, 8.75, 13.95], [-4.12, 8.75, 13.95], [-2.06, 7.29, 15.4], [-2.06, 10.2, 15.4], [-4.12, 8.75, 16.86], [-2.06, 5.83, 16.86], [-4.12, 5.83, 16.86], [-2.06, 10.2, 18.32], [-2.06, 7.29, 18.32], [-4.12, 5.83, 19.78], [-2.06, 8.75, 19.78], [-4.12, 8.75, 19.78], [-2.06, 7.29, 21.24], [-2.06, 10.2, 21.24], [-4.14, 8.73, 22.57], [-2.08, 5.82, 22.68], [-4.12, 5.81, 22.72], [-2.14, 10.13, 24.1], [-2.16, 7.15, 24.35], [-4.1, 5.66, 25.72], [-2.07, 8.77, 25.57], [-3.99, 8.28, 26.33], [-2.53, 10.29, 26.87], [2.06, 4.47, 6.94], [-4.12, 11.52, 7.95], [2.06, 2.97, 8.19], [0.0, 2.62, 8.09], [-6.18, 7.14, 9.38], [2.06, 4.23, 9.76], [-0.0, 2.89, 11.07], [-6.19, 5.83, 11.02], [-0.0, 0.02, 11.02], [2.06, 4.37, 12.49], [-6.18, 7.29, 12.49], [0.0, 0.0, 13.95], [-6.18, 8.75, 13.95], [-0.0, 2.92, 13.95], [-6.18, 7.29, 15.4], [2.06, 4.37, 15.4], [-0.0, 2.92, 16.86], [-6.18, 5.83, 16.86], [0.0, 0.0, 16.86], [2.06, 4.37, 18.32], [-6.18, 7.29, 18.32], [0.0, 0.0, 19.78], [2.06, 2.92, 19.78], [-0.0, 2.92, 19.78], [-6.18, 7.29, 21.24], [2.06, 4.37, 21.24], [-0.0, 2.94, 22.61], [-6.16, 5.83, 22.65], [0.01, 0.07, 22.73], [2.18, 4.31, 24.16], [-6.02, 7.24, 24.23], [0.02, 0.18, 25.37], [-6.15, 8.71, 25.64], [0.04, 2.89, 25.58], [2.69, 4.43, 26.87], [-2.06, 4.47, 6.94], [0.0, 5.68, 7.95], [-2.06, 2.97, 8.19], [0.0, 8.45, 8.09], [2.06, 7.14, 9.38], [-2.07, 4.23, 9.76], [-0.0, 8.72, 11.07], [2.06, 5.83, 11.02], [-0.0, 5.85, 11.02], [-2.06, 4.37, 12.49], [2.06, 7.29, 12.49], [-0.0, 5.83, 13.95], [-2.06, 2.92, 13.95], [0.0, 8.75, 13.95], [-2.06, 1.46, 15.4], [-2.06, 4.37, 15.4], [-0.0, 8.75, 16.86], [2.06, 5.83, 16.86], [-0.0, 5.83, 16.86], [-2.06, 4.37, 18.32], [-2.06, 1.46, 18.32], [-0.0, 5.83, 19.78], [-2.06, 2.92, 19.78], [-0.0, 8.75, 19.78], [-2.06, 1.46, 21.24], [-2.06, 4.37, 21.24], [0.01, 8.74, 22.61], [2.05, 5.83, 22.69], [-0.0, 5.83, 22.83], [-2.13, 4.28, 24.01], [2.01, 7.23, 24.35], [0.01, 5.74, 25.74], [-2.07, 3.04, 25.59], [-0.07, 8.57, 25.78], [-2.03, 4.54, 26.83], [-2.14, 3.93, 50.66], [-3.99, 3.05, 49.4], [-0.48, 2.76, 49.32], [-5.97, 4.45, 48.82], [-1.85, 1.54, 47.75], [-4.64, 5.7, 47.25], [0.07, 0.19, 47.09], [-2.72, 4.34, 46.52], [-6.87, 7.28, 45.5], [-4.05, 3.09, 44.94], [-0.53, 2.79, 44.78], [-5.96, 4.43, 44.22], [-1.84, 1.52, 43.19], [-4.65, 5.71, 42.63], [0.09, 0.17, 42.52], [-2.73, 4.36, 41.97], [-6.86, 7.27, 40.93], [-4.03, 3.09, 40.39], [-0.53, 2.79, 40.28], [-5.96, 4.43, 39.73], [-1.84, 1.52, 38.69], [-4.65, 5.71, 38.13], [0.09, 0.17, 38.03], [-2.73, 4.36, 37.48], [-6.86, 7.27, 36.44], [-4.03, 3.09, 35.89], [-0.53, 2.79, 35.79], [-5.96, 4.43, 35.23], [-1.84, 1.52, 34.2], [-4.65, 5.7, 33.63], [0.09, 0.19, 33.52], [-2.73, 4.34, 32.92], [-6.85, 7.26, 31.9], [-4.04, 3.1, 31.29], [-0.54, 2.81, 31.11], [-5.98, 4.44, 30.7], [-1.91, 1.58, 29.59], [-4.62, 5.73, 29.06], [0.11, 0.17, 28.98], [-6.3, 7.03, 28.07], [-0.08, 6.84, 50.66], [-1.92, 5.96, 49.4], [1.58, 5.67, 49.32], [-3.91, 7.37, 48.82], [0.21, 4.46, 47.75], [-2.58, 8.61, 47.25], [2.13, 3.1, 47.09], [-0.66, 7.25, 46.52], [-4.81, 10.2, 45.5], [-1.98, 6.0, 44.94], [1.53, 5.71, 44.78], [-3.89, 7.35, 44.22], [0.23, 4.44, 43.19], [-2.59, 8.62, 42.63], [2.15, 3.09, 42.52], [-0.67, 7.27, 41.97], [-4.8, 10.19, 40.93], [-1.97, 6.0, 40.39], [1.53, 5.71, 40.28], [-3.89, 7.35, 39.73], [0.23, 4.44, 38.69], [-2.59, 8.62, 38.13], [2.15, 3.09, 38.03], [-0.67, 7.27, 37.48], [-4.8, 10.19, 36.44], [-1.97, 6.0, 35.89], [1.53, 5.71, 35.79], [-3.89, 7.35, 35.23], [0.23, 4.44, 34.2], [-2.59, 8.62, 33.63], [2.14, 3.1, 33.46], [-0.67, 7.26, 32.91], [-4.76, 10.2, 31.93], [-1.95, 5.96, 31.31], [1.56, 5.75, 31.17], [-3.89, 7.34, 30.81], [0.35, 4.43, 29.58], [-2.51, 8.48, 29.19], [-5.9, 8.85, 29.38], [-4.04, 9.64, 27.78]], "relaxed_positions_A": [[-6.18, 4.47, 6.94], [-4.12, 5.68, 7.95], [-2.06, 8.81, 8.19], [-4.12, 8.45, 8.09], [-2.06, 7.14, 9.38], [-2.07, 10.06, 9.76], [-4.13, 8.72, 11.07], [-2.06, 5.83, 11.02], [-4.12, 5.85, 11.02], [-2.06, 10.2, 12.49], [-2.06, 7.29, 12.49], [-4.12, 5.83, 13.95], [-2.06, 8.75, 13.95], [-4.12, 8.75, 13.95], [-2.06, 7.29, 15.4], [-2.06, 10.2, 15.4], [-4.12, 8.75, 16.86], [-2.06, 5.83, 16.86], [-4.12, 5.83, 16.86], [-2.06, 10.2, 18.32], [-2.06, 7.29, 18.32], [-4.12, 5.83, 19.78], [-2.06, 8.75, 19.78], [-4.12, 8.75, 19.78], [-2.06, 7.29, 21.24], [-2.06, 10.2, 21.24], [-4.1, 8.73, 22.56], [-2.08, 5.8, 22.75], [-4.14, 5.79, 22.69], [-2.24, 10.2, 24.11], [-2.24, 7.28, 24.27], [-4.09, 5.66, 25.69], [-2.19, 8.85, 25.58], [-4.1, 8.32, 26.34], [-2.69, 10.37, 26.88], [2.06, 4.47, 6.94], [-4.12, 11.52, 7.95], [2.06, 2.97, 8.19], [0.0, 2.62, 8.09], [-6.18, 7.14, 9.38], [2.06, 4.23, 9.76], [-0.0, 2.89, 11.07], [-6.19, 5.83, 11.02], [-0.0, 0.02, 11.02], [2.06, 4.37, 12.49], [-6.18, 7.29, 12.49], [0.0, 0.0, 13.95], [-6.18, 8.75, 13.95], [0.0, 2.92, 13.95], [-6.18, 7.29, 15.4], [2.06, 4.37, 15.4], [0.0, 2.92, 16.86], [-6.18, 5.83, 16.86], [0.0, 0.0, 16.86], [2.06, 4.37, 18.32], [-6.18, 7.29, 18.32], [0.0, 0.0, 19.78], [2.06, 2.92, 19.78], [0.0, 2.92, 19.78], [-6.18, 7.29, 21.24], [2.06, 4.37, 21.24], [-0.1, 2.96, 22.74], [-6.17, 5.84, 22.67], [0.04, 0.11, 22.64], [2.37, 4.32, 24.09], [-6.03, 7.27, 24.26], [-0.08, 0.38, 25.38], [-6.06, 8.83, 25.57], [0.22, 3.1, 25.65], [2.65, 4.5, 26.91], [-2.06, 4.47, 6.94], [0.0, 5.68, 7.95], [-2.06, 2.97, 8.19], [0.0, 8.45, 8.09], [2.06, 7.14, 9.38], [-2.07, 4.23, 9.76], [-0.0, 8.72, 11.07], [2.06, 5.83, 11.02], [-0.0, 5.85, 11.02], [-2.06, 4.37, 12.49], [2.06, 7.29, 12.49], [0.0, 5.83, 13.95], [-2.06, 2.92, 13.95], [0.0, 8.75, 13.95], [-2.06, 1.46, 15.4], [-2.06, 4.37, 15.4], [0.0, 8.75, 16.86], [2.06, 5.83, 16.86], [0.0, 5.83, 16.86], [-2.06, 4.37, 18.32], [-2.06, 1.46, 18.32], [0.0, 5.83, 19.78], [-2.06, 2.92, 19.78], [0.0, 8.75, 19.78], [-2.06, 1.46, 21.24], [-2.06, 4.37, 21.24], [0.08, 8.7, 22.79], [2.06, 5.82, 22.67], [-0.03, 5.79, 22.78], [-2.14, 4.31, 24.15], [2.03, 7.22, 24.08], [0.1, 6.0, 25.78], [-1.94, 3.19, 26.13], [-0.26, 8.72, 25.85], [-1.94, 5.04, 26.85], [-2.13, 3.86, 50.69], [-3.98, 2.98, 49.43], [-0.47, 2.69, 49.35], [-5.96, 4.38, 48.85], [-1.84, 1.47, 47.78], [-4.63, 5.63, 47.28], [0.08, 0.12, 47.12], [-2.71, 4.27, 46.55], [-6.87, 7.21, 45.53], [-4.04, 3.02, 44.97], [-0.52, 2.72, 44.8], [-5.95, 4.37, 44.25], [-1.83, 1.45, 43.22], [-4.65, 5.64, 42.66], [0.1, 0.1, 42.55], [-2.73, 4.29, 42.0], [-6.85, 7.2, 40.96], [-4.02, 3.02, 40.42], [-0.52, 2.72, 40.31], [-5.95, 4.37, 39.76], [-1.83, 1.45, 38.72], [-4.65, 5.64, 38.16], [0.1, 0.1, 38.06], [-2.73, 4.29, 37.51], [-6.85, 7.2, 36.47], [-4.02, 3.02, 35.92], [-0.52, 2.72, 35.82], [-5.95, 4.37, 35.26], [-1.83, 1.45, 34.23], [-4.64, 5.63, 33.67], [0.09, 0.11, 33.58], [-2.73, 4.28, 32.93], [-6.84, 7.18, 31.98], [-4.05, 3.02, 31.32], [-0.53, 2.76, 31.25], [-5.99, 4.35, 30.68], [-1.9, 1.5, 29.73], [-4.62, 5.61, 29.09], [0.12, 0.08, 29.17], [-6.32, 6.92, 28.09], [-0.07, 6.78, 50.69], [-1.92, 5.89, 49.43], [1.59, 5.6, 49.35], [-3.9, 7.3, 48.85], [0.22, 4.39, 47.78], [-2.57, 8.54, 47.28], [2.14, 3.03, 47.12], [-0.65, 7.18, 46.55], [-4.8, 10.13, 45.53], [-1.98, 5.94, 44.97], [1.54, 5.64, 44.8], [-3.89, 7.28, 44.25], [0.23, 4.37, 43.22], [-2.59, 8.55, 42.66], [2.16, 3.02, 42.55], [-0.66, 7.2, 42.0], [-4.79, 10.12, 40.96], [-1.96, 5.93, 40.42], [1.54, 5.64, 40.31], [-3.89, 7.28, 39.76], [0.23, 4.37, 38.72], [-2.59, 8.55, 38.16], [2.16, 3.02, 38.06], [-0.66, 7.2, 37.51], [-4.79, 10.12, 36.47], [-1.96, 5.93, 35.92], [1.54, 5.64, 35.82], [-3.89, 7.28, 35.26], [0.23, 4.37, 34.23], [-2.58, 8.55, 33.67], [2.15, 3.02, 33.54], [-0.68, 7.19, 32.93], [-4.76, 10.12, 31.99], [-1.95, 5.91, 31.32], [1.53, 5.66, 31.33], [-3.89, 7.27, 30.75], [0.35, 4.35, 29.66], [-2.55, 8.44, 29.11], [-5.89, 8.78, 29.43], [-4.13, 9.72, 27.83]], "largest_force_eV_per_A": 0.04}, "notes_on_the_results": {"warnings": ["BaSnO₃'s bare levels, and so the dipole, are those of its partly filled plane, and may be far from a real surface's. So may the line-up, where the crystals hardly bond."]}, "run_times": ["structure search with the learned potential PET-MAD and D3 (185 atoms): 445 s on 16 vCPUs (AMD EPYC).", "r²SCAN+rVV10 potentials and edges of a bulk crystal in our DFT code, 2 runs (5 to 8 atoms): 6 to 8 s each on 16 vCPUs (AMD EPYC, Intel Xeon).", "HSE06 band edges of a bulk crystal in our DFT code, 2 runs (5 to 8 atoms): 6 s each on 16 vCPUs (AMD EPYC).", "r²SCAN+rVV10 relaxation of a slab in our DFT code, 3 runs (80 to 185 atoms): 79 to 1,931 s each on 16 vCPUs (AMD EPYC, Intel Xeon).", "r²SCAN+rVV10 single point of a slab in our DFT code, 3 runs (80 to 185 atoms): 55 to 290 s each on 16 vCPUs (AMD EPYC)."]}